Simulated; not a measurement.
{"material": "I4₁/amd YSi₂(103) on Pnma MoO₃(100)", "family": "metals on semiconductors and insulators", "design": {"substrate": "MoO3", "film": "YSi2", "fit": 1}, "method": "One abrupt interface between two stoichiometric slabs in vacuum, at 0 K, with the film strained to the substrate. Indices are on the axes of each space group's standard setting. Each crystal was relaxed beforehand in r²SCAN+rVV10 in VASP. The learned potential PET-MAD ranked its faces and endings, and with D3 chose the arrangement, and but for magnetic metals and some other magnets set the film's thinning and inner displacements and each slab's far face, which DFT holds as they are. r²SCAN+rVV10 in our DFT code (PAW, 480 eV, dipole correction) relaxed up to 6 Å on each side of the interface, and the same atoms of each slab alone, for up to three pairs of endings. The values are those of the pair with the highest work of separation less the cost of its two cuts, which is the potential's less what the bare slabs gain in DFT. Band edges are those of the unstrained bulk crystals in HSE06, plus any spin–orbit shift from r²SCAN in VASP, lined up by the atoms' potentials in each slab's middle, and followed to the interface along any field there.", "check_against_measurements": {"summary": "The barriers were compared with published measurements on 249 pairs, whatever face was measured and with a pair's two barriers related by its measured gap, and were 0.45 eV off for electrons and 0.53 for holes (root mean square), with the largest misses on wide gaps. Their differences between two substrates under one metal beat predicting none, though for electrons only narrowly without the gaps of over 5 eV, but those between two metals on one substrate didn't: they were 0.44 eV off against 0.38, though 70% of those measured at 0.2 eV or more had the right sign. The works were compared with those of 62 pairs, mostly from liquid drops on ceramics or glass and then raised by 28% (the median by which the solid metals' calculated surface energies exceed their liquids' measured surface tensions), and were 0.76 J/m² too high on average, most of all on nitrides, SiC and diamond, and their differences were worse than predicting none (1.04 against 0.54 J/m²). The dipole is unchecked. Where two metals' barriers were calculated to differ by 0.65 eV or more, the measured difference was typically a third of that, so a ranking of metals is the calculation's, and may not hold in real contacts. The 25 electron barriers that were calculated at 0.6 eV or less, with 1.5 eV or more for holes, were 0.5 eV too low on average. About a fifth of the library was added after this comparison: most of its magnets, ordered alloys and semimetals, every crystal of over 24 atoms, and those with Pr, Nd or a noble gas. Eleven electron barriers with those metals, seven of them Cr's, were then 0.77 eV off, or 0.43 without Cr on BN, which was 2.2 eV too low. Three more were stopped unfinished.", "properties": {"electron barrier": {"bar": "missed, with an error in a change of substrate of 0.63 eV, against a bar of 0.40 and 1.31 for predicting no change", "least_change_taken_as_resolved": "0.65 eV"}, "hole barrier": {"bar": "missed, with an error in a change of substrate of 0.80 eV, against a bar of 0.40 and 1.71 for predicting no change", "least_change_taken_as_resolved": "0.8 eV"}}, "failed": {"a barrier's change between two metals on one substrate": "an error of 0.44 eV, against a bar of 0.40 and 0.38 for predicting no change", "work of separation": "an error in a change of 1.04 J/m², against a bar of 0.45 and 0.54 for predicting no change"}}, "known_limit": "Against measurements of liquid metals on crystals with a gap, this method's works of separation did worse than predicting no change. They are those of ideal, clean faces, and can be many times the measured ones, above all on diamond, SiC and nitrides.", "warnings": ["Nothing tests how far the two crystals would react in time, or whether this interface could be grown. Other faces, endings or oxygen contents can give very different values."], "caution": "Some of these results are doubtful; see the notes after them.", "substrate": {"formula": "MoO3", "space_group": "Pnma", "lattice_lengths_A": [13.616, 3.687, 3.901], "face": "(100)", "cells_in_the_ending": 1, "outer_planes_before_relaxing": "O, MoO at 1.8 Å, O at 2.2 Å", "on_the_relaxed_bare_face": "each element's outermost atom lies at a depth of 0.0 Å for O and 1.7 Å for Mo", "hse06_gap_eV": 3.2, "r2scan_rvv10_gap_without_spin_orbit_coupling_eV": 2.25, "spin_orbit_coupling_included": true, "bare_ionisation_energy_eV": 9.57, "bare_electron_affinity_eV": 6.37}, "film": {"formula": "YSi2", "space_group": "I4_1/amd", "lattice_lengths_A": [3.953, 3.953, 14.593], "face": "(103)", "cells_in_the_ending": 1, "outer_planes_before_relaxing": "Si, YSi at 0.8 Å, YSi at 1.6 Å, Si at 2.3 Å", "on_the_relaxed_bare_face": "each element's outermost atom lies at a depth of 0.0 Å for Si and 0.8 Å for Y", "note": "The lattice lengths are the unstrained crystal's, and the bare levels the strained film's.", "bare_work_function_eV": 4.31}, "fit": "2 cells of YSi₂(103) on 5 of MoO₃(100), with [010] along [001], in 71.9 Å² and 168 atoms; the film is strained by −1.3% and −2.0% in the plane and +2.1% along its normal", "values": {"electron_barrier_eV": 0.18, "hole_barrier_eV": 3.02, "work_of_separation_J_per_m2": 1.33, "shortest_distance_across_A": 1.65, "interface_dipole_eV": -2.24}, "standard_errors": {"electron_barrier_eV": 0.2, "hole_barrier_eV": 0.2, "interface_dipole_eV": 0.2}, "definitions": {"electron_barrier_eV": "The substrate's conduction edge less the Fermi level.", "hole_barrier_eV": "The Fermi level less the substrate's valence edge.", "work_of_separation_J_per_m2": "The energy to part the interface into two relaxed slabs, with the film still strained.", "shortest_distance_across_A": "The shortest distance between an atom of the substrate and one of the film.", "interface_dipole_eV": "How far joining raises the film's levels against the substrate's, from where a common vacuum level puts them.", "standard_errors": "Rough allowances for tied endings, a field in a slab, charge in r²SCAN's bands or a semimetal's gap on the k-mesh. They aren't statistical, and leave out the method's own error."}, "search": ["the learned potential PET-MAD, with D3's dispersion, relaxed 32 placings, and has a work of separation of 1.41 J/m² for this one", "MoO₃ ends, before relaxing and in one cell of its face, in O, MoO at 1.8 Å, O at 2.2 Å", "YSi₂ ends, before relaxing and in one cell of its face, in Si, YSi at 0.8 Å, YSi at 1.6 Å, Si at 2.3 Å"], "other_endings": [], "bonding": "shortest distance across 1.65 Å (Si–O, the film's atom first); contacts within 1.17 times their covalent radii and 0.7 Å of both atoms' shortest: Si–O 4.2 per nm² at 1.65–1.70 Å, Y–O 7.0 per nm² at 2.12–2.55 Å", "structure": {"cell_A": [[0.0, 3.901, 0.0], [-18.434, 0.0, 0.0], [0.0, 0.0, 46.08]], "symbols": "O Mo O O O O Mo O O Mo O O O O Mo O O Mo O O O O Mo O O Mo O O O O Mo O O Mo O O O O Mo O O Mo O O O O Mo O O Mo O O O O Mo O O Mo O O O O Mo O O Mo O O O O Mo O O Mo O O O O Mo O O Mo O O O O Mo O O Mo O O O O Mo O O Mo O O O O Mo O O Mo O O O O Mo O O Mo O O O O Mo O Si Si Y Y Si Si Si Si Y Y Si Si Si Si Y Y Si Si Si Si Y Y Si Si Si Si Y Y Si Si Si Si Y Y Si Si Si Si Y Y Si Si Si Si Y Y Si Si", "substrate_atoms": 120, "positions_from_the_learned_potential_A": [[-13.83, 0.11, 6.81], [-13.83, 0.28, 8.46], [-13.83, 2.02, 8.68], [-11.99, 3.89, 9.0], [-13.83, 0.0, 10.84], [-11.99, 1.88, 11.14], [-11.98, 3.61, 11.37], [-11.98, 3.77, 13.03], [-13.83, 1.82, 13.63], [-13.83, 1.65, 15.29], [-13.83, 3.82, 15.52], [-11.98, 1.95, 15.82], [-13.83, 1.95, 17.64], [-11.98, 0.08, 17.95], [-11.98, 2.25, 18.17], [-11.98, 2.08, 19.84], [-13.83, 0.13, 20.43], [-13.83, 0.28, 22.08], [-13.83, 2.06, 22.34], [-12.01, 0.11, 22.77], [-13.79, 0.08, 24.97], [-11.95, 2.15, 24.86], [-11.97, 0.4, 24.83], [-11.49, 0.32, 26.68], [-10.14, 0.11, 6.81], [-10.14, 0.28, 8.46], [-10.14, 2.02, 8.68], [-8.3, 3.89, 9.0], [-10.14, 0.0, 10.84], [-8.3, 1.88, 11.14], [-8.3, 3.61, 11.37], [-8.3, 3.77, 13.03], [-10.14, 1.82, 13.63], [-10.14, 1.65, 15.29], [-10.14, 3.82, 15.52], [-8.3, 1.95, 15.82], [-10.14, 1.95, 17.64], [-8.3, 0.08, 17.95], [-8.3, 2.25, 18.17], [-8.3, 2.08, 19.84], [-10.14, 0.13, 20.43], [-10.1, 0.27, 22.1], [-10.12, 2.04, 22.32], [-8.26, 0.01, 22.76], [-10.1, 0.02, 24.4], [-8.35, 1.86, 25.18], [-8.32, 3.77, 24.99], [-8.63, 3.75, 26.86], [-6.45, 0.11, 6.81], [-6.45, 0.28, 8.46], [-6.46, 2.02, 8.68], [-4.61, 3.89, 9.0], [-6.46, 0.0, 10.84], [-4.61, 1.88, 11.14], [-4.61, 3.61, 11.37], [-4.61, 3.77, 13.03], [-6.45, 1.82, 13.63], [-6.45, 1.65, 15.29], [-6.45, 3.82, 15.52], [-4.61, 1.95, 15.82], [-6.45, 1.95, 17.64], [-4.61, 0.08, 17.95], [-4.61, 2.25, 18.17], [-4.61, 2.08, 19.84], [-6.45, 0.13, 20.43], [-6.44, 0.28, 22.08], [-6.46, 2.02, 22.36], [-4.64, 0.0, 22.74], [-6.48, 3.88, 24.69], [-4.64, 1.88, 24.9], [-4.58, 3.63, 25.04], [-4.4, 3.74, 26.79], [-2.77, 0.11, 6.81], [-2.77, 0.28, 8.46], [-2.77, 2.02, 8.68], [-0.93, 3.89, 9.0], [-2.77, 0.0, 10.84], [-0.93, 1.88, 11.14], [-0.92, 3.61, 11.37], [-0.92, 3.77, 13.03], [-2.77, 1.82, 13.63], [-2.77, 1.65, 15.29], [-2.77, 3.82, 15.52], [-0.92, 1.95, 15.82], [-2.77, 1.95, 17.64], [-0.92, 0.08, 17.95], [-0.92, 2.25, 18.17], [-0.92, 2.08, 19.84], [-2.77, 0.13, 20.43], [-2.82, 0.27, 22.09], [-2.8, 2.04, 22.34], [-0.92, 0.12, 22.7], [-2.81, 0.07, 24.59], [-0.95, 2.16, 24.76], [-0.91, 0.4, 24.73], [-0.83, 0.5, 26.76], [-17.52, 0.11, 6.81], [-17.52, 0.28, 8.46], [-17.52, 2.02, 8.68], [-15.67, 3.89, 9.0], [-17.52, 0.0, 10.84], [-15.67, 1.88, 11.14], [-15.67, 3.61, 11.37], [-15.67, 3.77, 13.03], [-17.51, 1.82, 13.63], [-17.51, 1.65, 15.29], [-17.51, 3.82, 15.52], [-15.67, 1.95, 15.82], [-17.51, 1.95, 17.64], [-15.67, 0.08, 17.95], [-15.67, 2.25, 18.17], [-15.67, 2.08, 19.84], [-17.51, 0.13, 20.43], [-17.49, 0.24, 22.09], [-17.47, 2.05, 22.34], [-15.63, 0.04, 22.83], [-17.52, 0.08, 24.67], [-15.65, 1.91, 24.93], [-15.68, 3.67, 24.92], [-16.07, 3.7, 26.96], [-12.18, 1.6, 39.27], [-8.18, 1.6, 38.75], [-14.25, 3.55, 38.43], [-10.37, 3.55, 37.78], [-7.26, 3.55, 37.83], [-12.54, 1.6, 37.01], [-14.77, 1.6, 36.21], [-10.82, 1.6, 35.46], [-7.75, 1.6, 35.46], [-12.97, 3.55, 34.65], [-9.89, 3.55, 34.66], [-15.15, 1.61, 33.94], [-8.12, 3.54, 33.15], [-13.35, 1.58, 32.47], [-10.29, 1.61, 32.38], [-15.54, 3.55, 31.7], [-12.43, 3.52, 31.61], [-8.56, 3.62, 30.82], [-10.71, 3.58, 29.93], [-15.91, 1.62, 29.41], [-13.03, 1.5, 29.5], [-8.79, 1.79, 27.78], [-15.0, 3.56, 28.26], [-11.56, 3.05, 27.83], [-2.97, 3.55, 39.27], [-17.4, 3.55, 38.75], [-5.03, 1.6, 38.43], [-1.15, 1.6, 37.78], [-16.48, 1.59, 37.83], [-3.33, 3.55, 37.01], [-5.55, 3.55, 36.21], [-1.6, 3.55, 35.46], [-16.96, 3.55, 35.46], [-3.75, 1.6, 34.65], [-0.67, 1.6, 34.66], [-5.94, 3.56, 33.94], [-17.34, 1.59, 33.15], [-4.16, 3.53, 32.37], [-1.11, 3.54, 32.38], [-6.37, 1.62, 31.68], [-3.26, 1.58, 31.42], [-17.74, 1.6, 30.86], [-1.44, 1.61, 29.91], [-6.71, 3.59, 29.46], [-3.7, 3.54, 28.92], [-18.01, 3.61, 28.41], [-5.93, 1.64, 28.41], [-1.81, 1.62, 27.62]], "relaxed_positions_A": [[-13.83, 0.11, 6.81], [-13.83, 0.28, 8.46], [-13.83, 2.02, 8.68], [-11.99, 3.89, 9.0], [-13.83, 0.0, 10.84], [-11.99, 1.88, 11.14], [-11.98, 3.61, 11.37], [-11.98, 3.77, 13.03], [-13.83, 1.82, 13.63], [-13.83, 1.65, 15.29], [-13.83, 3.82, 15.52], [-11.98, 1.95, 15.82], [-13.83, 1.95, 17.64], [-11.98, 0.08, 17.95], [-11.98, 2.25, 18.17], [-11.98, 2.08, 19.84], [-13.83, 0.13, 20.43], [-13.84, 0.28, 22.09], [-13.86, 2.08, 22.34], [-12.05, 0.13, 22.79], [-13.82, 0.16, 24.98], [-11.99, 2.17, 24.86], [-11.98, 0.42, 24.86], [-11.57, 0.28, 26.71], [-10.14, 0.11, 6.81], [-10.14, 0.28, 8.46], [-10.14, 2.02, 8.68], [-8.3, 3.89, 9.0], [-10.14, 0.0, 10.84], [-8.3, 1.88, 11.14], [-8.3, 3.61, 11.37], [-8.3, 3.77, 13.03], [-10.14, 1.82, 13.63], [-10.14, 1.65, 15.29], [-10.14, 3.82, 15.52], [-8.3, 1.95, 15.82], [-10.14, 1.95, 17.64], [-8.3, 0.08, 17.95], [-8.3, 2.25, 18.17], [-8.3, 2.08, 19.84], [-10.14, 0.13, 20.43], [-10.14, -0.02, 22.1], [-10.16, 2.07, 22.31], [-8.28, 0.08, 22.74], [-10.12, 0.12, 24.41], [-8.32, 1.97, 25.05], [-8.29, 3.91, 24.86], [-8.43, 3.86, 26.74], [-6.45, 0.11, 6.81], [-6.45, 0.28, 8.46], [-6.46, 2.02, 8.68], [-4.61, 3.89, 9.0], [-6.46, 0.0, 10.84], [-4.61, 1.88, 11.14], [-4.61, 3.61, 11.37], [-4.61, 3.77, 13.03], [-6.45, 1.82, 13.63], [-6.45, 1.65, 15.29], [-6.45, 3.82, 15.52], [-4.61, 1.95, 15.82], [-6.45, 1.95, 17.64], [-4.61, 0.08, 17.95], [-4.61, 2.25, 18.17], [-4.61, 2.08, 19.84], [-6.45, 0.13, 20.43], [-6.43, 0.29, 22.09], [-6.46, 2.07, 22.33], [-4.61, 0.11, 22.7], [-6.42, 3.96, 24.56], [-4.59, 2.03, 24.95], [-4.59, 3.81, 25.07], [-4.45, 3.92, 26.81], [-2.77, 0.11, 6.81], [-2.77, 0.28, 8.46], [-2.77, 2.02, 8.68], [-0.93, 3.89, 9.0], [-2.77, 0.0, 10.84], [-0.93, 1.88, 11.14], [-0.92, 3.61, 11.37], [-0.92, 3.77, 13.03], [-2.77, 1.82, 13.63], [-2.77, 1.65, 15.29], [-2.77, 3.82, 15.52], [-0.92, 1.95, 15.82], [-2.77, 1.95, 17.64], [-0.92, 0.08, 17.95], [-0.92, 2.25, 18.17], [-0.92, 2.08, 19.84], [-2.77, 0.13, 20.43], [-2.79, -0.02, 22.09], [-2.75, 2.1, 22.31], [-0.91, 0.21, 22.74], [-2.81, 0.17, 24.5], [-0.97, 2.28, 24.78], [-0.93, 0.51, 24.76], [-0.94, 0.69, 26.79], [-17.52, 0.11, 6.81], [-17.52, 0.28, 8.46], [-17.52, 2.02, 8.68], [-15.67, 3.89, 9.0], [-17.52, 0.0, 10.84], [-15.67, 1.88, 11.14], [-15.67, 3.61, 11.37], [-15.67, 3.77, 13.03], [-17.51, 1.82, 13.63], [-17.51, 1.65, 15.29], [-17.51, 3.82, 15.52], [-15.67, 1.95, 15.82], [-17.51, 1.95, 17.64], [-15.67, 0.08, 17.95], [-15.67, 2.25, 18.17], [-15.67, 2.08, 19.84], [-17.51, 0.13, 20.43], [-17.49, 0.1, 22.09], [-17.48, 2.11, 22.35], [-15.63, 0.1, 22.87], [-17.55, 0.18, 24.77], [-15.69, 1.99, 24.95], [-15.7, 3.72, 24.92], [-16.07, 3.83, 26.98], [-12.27, 1.78, 39.36], [-8.27, 1.77, 38.83], [-14.34, 3.73, 38.51], [-10.46, 3.73, 37.87], [-7.35, 3.72, 37.92], [-12.63, 1.77, 37.1], [-14.86, 1.78, 36.3], [-10.91, 1.78, 35.54], [-7.84, 1.78, 35.55], [-13.06, 3.73, 34.74], [-9.98, 3.73, 34.75], [-15.25, 1.79, 34.03], [-8.21, 3.71, 33.23], [-13.46, 1.77, 32.55], [-10.35, 1.79, 32.45], [-15.6, 3.73, 31.76], [-12.52, 3.72, 31.67], [-8.65, 3.71, 30.93], [-10.79, 3.88, 30.02], [-15.97, 1.8, 29.41], [-13.12, 1.75, 29.58], [-8.68, 1.9, 27.57], [-15.02, 3.75, 28.29], [-11.33, 3.07, 27.89], [-3.06, 3.73, 39.36], [-17.49, 3.72, 38.83], [-5.12, 1.78, 38.51], [-1.24, 1.78, 37.87], [-16.57, 1.77, 37.92], [-3.42, 3.73, 37.1], [-5.64, 3.73, 36.3], [-1.69, 3.73, 35.54], [-17.06, 3.73, 35.55], [-3.84, 1.78, 34.74], [-0.76, 1.78, 34.75], [-6.03, 3.74, 34.03], [-17.43, 1.76, 33.23], [-4.22, 3.68, 32.42], [-1.12, 3.71, 32.43], [-6.4, 1.78, 31.78], [-3.28, 1.73, 31.45], [-17.76, 1.77, 30.91], [-1.44, 1.73, 29.94], [-6.88, 3.74, 29.48], [-3.76, 3.69, 29.03], [-18.03, 3.76, 28.36], [-5.96, 1.8, 28.58], [-1.88, 1.8, 27.67]], "largest_force_eV_per_A": 0.072}, "notes_on_the_results": {"warnings": ["The Fermi level has reached r²SCAN's own conduction band, whose carriers hold it back, so the barriers are less sure. The edges are read just behind the relaxed atoms."]}, "run_times": ["structure search with the learned potential PET-MAD and D3 (168 atoms): 666 s on 16 vCPUs (AMD EPYC).", "r²SCAN+rVV10 potentials and edges of a bulk crystal in our DFT code (16 atoms): 6 s on 16 vCPUs (AMD EPYC).", "HSE06 band edges of a bulk crystal in our DFT code (16 atoms): 13 s on 16 vCPUs (Intel Xeon).", "r²SCAN+rVV10 relaxation of a slab in our DFT code, 4 runs (48 to 168 atoms): 59 to 1,697 s each on 16 vCPUs (AMD EPYC, Intel Xeon).", "r²SCAN+rVV10 single point of a slab in our DFT code, 3 runs (48 to 168 atoms): 27 to 287 s each on 16 vCPUs (AMD EPYC)."]}